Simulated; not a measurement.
{"title": "S dissolved in NbSi₂, between its sites and at its vacancies", "series": ["Light impurities in NbSi₂, at Nb vacancies", "Light impurities in NbSi₂, at Si vacancies", "Light impurities in NbSi₂, between the sites", "S in silicides, at vacancies", "S in silicides, between the sites"], "method": "Plane-wave PAW DFT in VASP 6.6.1, in a neutral periodic cell of the ideal crystal, of fixed size, with no spin–orbit coupling. The supercells have no spin, though PBEsol tested the guest's main structures for a moment. The learned potentials PET-OMat-S 1.0 and PET-MAD-S 1.6 proposed structures and shaped the optimiser's steps, and give none of the values. r²SCAN relaxed them with quicker settings: a coarse 2×2×2 k-mesh, a smearing of 0.2 eV, a cutoff of 400 eV, and softer PAW datasets, some with fewer semicore shells. Those also gave the guest's force constants, by central differences with the host held still. Its final energies are single points at 500 eV, with the recommended or harder datasets, on a 5×4×4 mesh in the coarse mesh's density (Harris's energy), extrapolated from a smearing of 0.1 eV to none. For those each structure was given any symmetry that it had within 0.1 Å, and stretched to those datasets' lattice, which was relaxed at 800 eV. r²SCAN+rVV10, PBEsol and RPBE gave single points at those structures on the coarse mesh, stretched to each one's own lattice (for r²SCAN+rVV10 only to first order, by the pressure), and take r²SCAN's correction for the mesh and its force constants. Each relaxed its own gases and elements.", "search": "Each potential relaxed the guest from starts all over the crystal and within 2.8 Å of each vacancy, and shook the lowest forms. Forms with a neighbour of another element in the vacancy, and the guest at that neighbour's site, were also sought. r²SCAN screened the unlike low ones by single points, and relaxed the likeliest. A lower form can be missed, and the guest meets no other defect or guest. Twenty random cases were searched again, harder and from another seed but with the same potentials. They gave no lower interstitial, and one trap that was 0.04 eV lower. ", "definitions": "A solution energy is that of putting one guest atom in the crystal, in the lowest form found, and is positive where that costs energy. It's static unless it has the zero-point energies, of the guest and the gas alone. At a vacancy the guest may take the empty site or lie beside it, and the removed atom joins its own pure element (body-centred cubic Nb; diamond-cubic Si), so those energies are lower in a crystal that is poor in that element, and the sites are not for one equilibrium. A binding energy is that gained when an interstitial guest meets a vacancy that is already there. A solubility is the guests per host atom in equilibrium with 1 bar of each named gas, for an ideal gas and guests that don't meet. Above about −2 it only says how far the guest's activity must fall for the solution to be dilute, and any compound that the guest forms with the host would cap it. Values at a temperature count the guest's own harmonic vibrations and its equivalent places, but not the host's vibrations, expansion, melting or changes of phase, which can be worth a decade or two. A relaxation volume is the defect's swelling of the crystal at a fixed shape: the rise in the cell's pressure times its volume, over the bulk modulus for an even scaling of the perfect crystal. A free crystal's can differ much where the crystal is anisotropic or its atoms shift under pressure, and a small one even in sign. The strain energy is roughly what the even swelling would release, and hasn't been taken off.", "known_errors": "We found no sound measurement for this sort of guest and host, so these values are unchecked. In tests, a still finer mesh moved solution and binding energies by up to 0.07 eV (6%) in eight cases, harder datasets at 600 eV by up to 0.04 eV (1%) in six, and a self-consistent density moved five solution energies by up to 0.03 eV (1%). Seventeen metals' vacancies were within 3% of a second program's. The fine mesh's own correction can be 0.6 eV (20 to 60%), so the other methods, which borrow it, aren't wholly independent. The cell's size wasn't tested. Relaxation volumes come from the coarse mesh, and were up to 12% off for five interstitials, and probably about 20% for copper's vacancy, though one doubtful test gave 50%.", "doubts": ["Some of these results are doubtful; see the notes after them."], "host": {"name": "NbSi₂", "structure": "CrSi₂ type", "space_group": "P6_222 (180)", "r²SCAN lattice constants, Å": [4.794, 4.794, 6.579], "r²SCAN bulk modulus, under a uniform stretch with no relaxation, GPa": 185, "supercell": "162 sites, about 13 Å or more from their images", "formation energy, eV per atom": {"r²SCAN": -0.53, "r²SCAN+rVV10": -0.56, "PBEsol": -0.66, "RPBE": -0.53}, "r²SCAN mean Bader charges, e": {"Nb": 0.88, "Si": -0.44}}, "forms": {"as an interstitial": {"solution energy, eV": {"from S₂ gas": {"static": {"r²SCAN": 3.21, "r²SCAN+rVV10": 3.06, "PBEsol": 2.96, "RPBE": 3.51}, "with zero-point energies": {"r²SCAN": 3.23, "r²SCAN+rVV10": 3.08, "PBEsol": 2.98, "RPBE": 3.54}}, "from H₂S, leaving H₂": {"static": {"r²SCAN": 4.03, "r²SCAN+rVV10": 3.87, "PBEsol": 3.92, "RPBE": 4.28}, "with zero-point energies": {"r²SCAN": 3.94, "r²SCAN+rVV10": 3.78, "PBEsol": 3.84, "RPBE": 4.2}}}, "agreement": "r²SCAN, r²SCAN+rVV10, PBEsol and RPBE put the static solution energy from S₂ gas from 2.96 to 3.51 eV, a spread of 17% of r²SCAN's value.", "log₁₀ of the solubility in this form": {"under S₂": {"100 °C": {"r²SCAN": -48.3, "r²SCAN+rVV10": -46.2, "PBEsol": -44.9, "RPBE": -52.4}, "400 °C": {"r²SCAN": -28.8, "r²SCAN+rVV10": -27.6, "PBEsol": -26.9, "RPBE": -31.1}, "800 °C": {"r²SCAN": -19.7, "r²SCAN+rVV10": -19.0, "PBEsol": -18.5, "RPBE": -21.1}}, "under H₂S and H₂": {"100 °C": {"r²SCAN": -56.2, "r²SCAN+rVV10": -54.1, "PBEsol": -54.8, "RPBE": -59.8}, "400 °C": {"r²SCAN": -32.1, "r²SCAN+rVV10": -31.0, "PBEsol": -31.4, "RPBE": -34.1}, "800 °C": {"r²SCAN": -20.8, "r²SCAN+rVV10": -20.1, "PBEsol": -20.4, "RPBE": -22.1}}}, "r²SCAN's lowest form": {"form": "The guest is on a site of Si, 0.01 Å from its centre. An atom of Si (3.8 Å from the guest) lies off the sites, or shares one.", "guest's nearest atoms' distances, Å": {"Nb": [2.58, 2.59, 2.69, 2.72, 2.88], "Si": [2.7, 2.7, 2.74, 2.94, 3.06, 3.17, 3.18]}, "guest's Bader charge, e": -1.02, "guest's Bader volume, Å³": 17.0, "quanta of the guest's vibrations, meV": [28, 30, 37], "relaxation volume, Å³": 17.7, "strain energy of the fixed cell, eV": 0.08, "atoms around the guest (x y z from it, Å)": "Nb -1.23 0.61 2.19; Nb -0.03 -1.44 -2.15; Nb 2.29 -1.41 0.00; Si 1.21 -0.70 2.31; Si -0.01 1.39 -2.31; Nb -0.02 2.72 0.01; Si 2.38 1.36 0.00; Nb -2.47 -1.47 0.02; Si -0.15 -2.93 0.01; Si -2.39 1.88 0.34; Si 1.15 1.96 2.21; Si 2.29 -0.01 -2.21; Si -1.28 -2.25 2.21; Si -2.36 -0.50 -2.52"}}, "at the Nb vacancy": {"lone vacancy's formation energy, eV": {"r²SCAN": 3.98, "r²SCAN+rVV10": 4.06, "PBEsol": 3.86, "RPBE": 3.6}, "solution energy, with the making of the vacancy, eV": {"from S₂ gas": {"static": {"r²SCAN": 4.21, "r²SCAN+rVV10": 4.08, "PBEsol": 3.69, "RPBE": 4.13}, "with zero-point energies": {"r²SCAN": 4.25, "r²SCAN+rVV10": 4.11, "PBEsol": 3.72, "RPBE": 4.16}}, "from H₂S, leaving H₂": {"static": {"r²SCAN": 5.03, "r²SCAN+rVV10": 4.9, "PBEsol": 4.66, "RPBE": 4.9}, "with zero-point energies": {"r²SCAN": 4.95, "r²SCAN+rVV10": 4.82, "PBEsol": 4.57, "RPBE": 4.82}}}, "binding energy, eV": {"static": {"r²SCAN": 2.97, "r²SCAN+rVV10": 3.04, "PBEsol": 3.13, "RPBE": 2.98}, "with zero-point energies": {"r²SCAN": 2.97, "r²SCAN+rVV10": 3.03, "PBEsol": 3.12, "RPBE": 2.98}}, "agreement": "r²SCAN, r²SCAN+rVV10, PBEsol and RPBE put the static binding energy from 2.97 to 3.13 eV, a spread of 5% of r²SCAN's value.", "log₁₀ of the vacancies per host atom that would trap half of the guests": {"100 °C": {"r²SCAN": -40.2, "r²SCAN+rVV10": -41.0, "PBEsol": -42.2, "RPBE": -40.3}, "400 °C": {"r²SCAN": -22.3, "r²SCAN+rVV10": -22.8, "PBEsol": -23.4, "RPBE": -22.3}, "800 °C": {"r²SCAN": -14.0, "r²SCAN+rVV10": -14.3, "PBEsol": -14.7, "RPBE": -14.0}}, "in r²SCAN": {"form": "The guest lies 1.01 Å from the nearest site, which is one of Nb. Site with no atom of its own within 0.7 Å: Nb (1.0 Å from the guest).", "guest's nearest atoms' distances, Å": {"Si": [2.16, 2.16], "Nb": [2.68, 2.68]}, "guest's Bader charge, e": -1.38, "guest's Bader volume, Å³": 18.3, "quanta of the guest's vibrations, meV": [26, 38, 45], "relaxation volume, Å³": 7.3, "strain energy of the fixed cell, eV": 0.01, "atoms around the guest (x y z from it, Å)": "Si 1.52 0.62 1.40; Si -1.52 -0.62 1.40; Nb -1.22 2.07 1.19; Nb 1.22 -2.07 1.19; Si -2.45 1.32 -1.03; Si 2.45 -1.32 -1.03; Si 2.46 1.31 -1.08; Si -2.46 -1.31 -1.08; Si -0.02 2.94 -1.03; Si 0.02 -2.94 -1.03; Si -1.13 0.64 -3.09; Si 1.13 -0.64 -3.09"}}, "at the Si vacancy": {"lone vacancy's formation energy, eV": {"r²SCAN": 2.42, "r²SCAN+rVV10": 2.56, "PBEsol": 2.78, "RPBE": 2.31}, "solution energy, with the making of the vacancy, eV": {"from S₂ gas": {"static": {"r²SCAN": -0.04, "r²SCAN+rVV10": -0.21, "PBEsol": -0.28, "RPBE": 0.34}, "with zero-point energies": {"r²SCAN": -0.01, "r²SCAN+rVV10": -0.18, "PBEsol": -0.25, "RPBE": 0.37}}, "from H₂S, leaving H₂": {"static": {"r²SCAN": 0.78, "r²SCAN+rVV10": 0.61, "PBEsol": 0.69, "RPBE": 1.11}, "with zero-point energies": {"r²SCAN": 0.69, "r²SCAN+rVV10": 0.52, "PBEsol": 0.6, "RPBE": 1.03}}}, "binding energy, eV": {"static": {"r²SCAN": 5.67, "r²SCAN+rVV10": 5.83, "PBEsol": 6.02, "RPBE": 5.48}, "with zero-point energies": {"r²SCAN": 5.67, "r²SCAN+rVV10": 5.82, "PBEsol": 6.02, "RPBE": 5.48}}, "agreement": "r²SCAN, r²SCAN+rVV10, PBEsol and RPBE put the static binding energy from 5.48 to 6.02 eV, a spread of 10% of r²SCAN's value.", "log₁₀ of the vacancies per host atom that would trap half of the guests": {"100 °C": {"r²SCAN": -76.4, "r²SCAN+rVV10": -78.5, "PBEsol": -81.1, "RPBE": -73.9}, "400 °C": {"r²SCAN": -42.2, "r²SCAN+rVV10": -43.4, "PBEsol": -44.9, "RPBE": -40.9}, "800 °C": {"r²SCAN": -26.4, "r²SCAN+rVV10": -27.2, "PBEsol": -28.1, "RPBE": -25.6}}, "in r²SCAN": {"form": "The guest is on a site of Si, 0.04 Å from its centre.", "guest's nearest atoms' distances, Å": {"Nb": [2.56, 2.56, 2.67, 2.67, 2.87], "Si": [2.68, 2.68, 2.7, 2.95, 2.95, 3.16, 3.16]}, "guest's Bader charge, e": -1.04, "guest's Bader volume, Å³": 16.5, "quanta of the guest's vibrations, meV": [29, 31, 39], "relaxation volume, Å³": -0.5, "strain energy of the fixed cell, eV": 0.0, "atoms around the guest (x y z from it, Å)": "Nb 1.27 -0.62 2.13; Nb 0.10 1.41 -2.13; Nb -2.26 1.42 0.00; Nb 0.10 -2.67 0.00; Si -1.18 0.71 2.31; Si 0.03 -1.37 -2.31; Si -2.34 -1.35 0.00; Nb 2.49 1.44 0.00; Si 0.18 2.94 0.01; Si 2.64 -1.32 -0.01; Si -2.26 0.02 -2.21; Si -1.12 -1.97 2.21; Si 2.59 0.02 -2.21; Si 1.31 2.23 2.21"}}}, "notes_on_the_results": {"doubts": ["In the lowest interstitial at least one of the host's atoms has left its own site, which may take a high barrier. The values assume that such an atom stays near, though it may go off altogether and leave the guest with a vacancy. By the quicker settings, the guest in the undisturbed crystal lies about 0.5 eV higher, and would have a higher solution energy, a stronger binding to vacancies and perhaps a lower barrier, by up to that much."]}, "run_times": ["a perfect crystal, relaxed in r²SCAN in VASP, 4 runs (1 to 9 atoms): 56 to 686 s each on 32 vCPUs (AMD EPYC, Intel Xeon).", "a perfect crystal, relaxed in PBEsol in VASP, 3 runs (1 to 9 atoms): 35 to 513 s each on 32 vCPUs (AMD EPYC).", "a perfect crystal, relaxed in RPBE in VASP, 3 runs (1 to 9 atoms): 33 to 371 s each on 32 vCPUs (AMD EPYC, Intel Xeon).", "a perfect crystal, relaxed in r²SCAN+rVV10 in VASP, 3 runs (1 to 9 atoms): 77 to 641 s each on 32 vCPUs (AMD EPYC).", "a reference gas, relaxed in r²SCAN in VASP, with its vibrations, 3 runs (2 to 3 atoms): 197 to 384 s each on 16 vCPUs (AMD EPYC).", "a reference gas, relaxed in PBEsol in VASP, with its vibrations, 3 runs (2 to 3 atoms): 159 to 232 s each on 16 vCPUs (AMD EPYC).", "a reference gas, relaxed in RPBE in VASP, with its vibrations, 3 runs (2 to 3 atoms): 90 to 222 s each on 16 vCPUs (AMD EPYC, Intel Xeon).", "a reference gas, relaxed in r²SCAN+rVV10 in VASP, with its vibrations, 3 runs (2 to 3 atoms): 550 to 1,131 s each on 16 vCPUs (AMD EPYC, Intel Xeon).", "single points in r²SCAN and r²SCAN+rVV10 in VASP, with Bader charges by critic2, and r²SCAN's levels on the fine mesh, 12 runs (161 to 163 atoms): 4,396 to 10,444 s each on 32 vCPUs (AMD EPYC, Intel Xeon).", "a PBEsol single point in VASP, on the coarse mesh, 12 runs (161 to 163 atoms): 1,032 to 1,747 s each on 16 vCPUs (AMD EPYC, Intel Xeon).", "a RPBE single point in VASP, on the coarse mesh, 12 runs (161 to 163 atoms): 1,164 to 3,127 s each on 16 vCPUs (AMD EPYC, Intel Xeon).", "a search for forms and paths with the learned potential PET-OMat-S 1.0, which only proposes structures (163 atoms): 1,639 s on 8 vCPUs (AMD EPYC).", "a search for forms and paths with the learned potential PET-MAD-S 1.6, which only proposes structures (163 atoms): 2,666 s on 8 vCPUs (AMD EPYC).", "the choice of the next runs, with any further paths from the learned potential PET-OMat-S 1.0, 15 runs: 2 to 7 s each on 4 vCPUs (AMD EPYC, Intel Xeon).", "a r²SCAN single point in VASP, to screen a proposed structure, 92 runs (161 to 163 atoms): 889 to 7,454 s each on 16 vCPUs (AMD EPYC, Intel Xeon).", "a r²SCAN relaxation in VASP, with the guest's force constants, 14 runs (162 to 163 atoms): 3,335 to 10,159 s each on 32 vCPUs (AMD EPYC, Intel Xeon).", "a r²SCAN search for a saddle in VASP, with the guest's force constants and a descent to its ends, 11 runs (163 atoms): 6,766 to 19,650 s each on 32 vCPUs (AMD EPYC, Intel Xeon).", "a r²SCAN search for a saddle in VASP, from an elastic band, with the guest's force constants and a descent to its ends (163 atoms): 10,566 s on 32 vCPUs (Intel Xeon).", "PBEsol single points in VASP, with and without spin, 4 runs (162 to 163 atoms): 2,792 to 4,221 s each on 16 vCPUs (AMD EPYC, Intel Xeon).", "a search for single sites' forms with the learned potential PET-MAD-S 1.6, which only proposes structures, 2 runs (161 atoms): 703 to 851 s each on 4 vCPUs (AMD EPYC).", "a search for single sites' forms with the learned potential PET-OMat-S 1.0, which only proposes structures, 2 runs (161 atoms): 468 to 599 s each on 4 vCPUs (AMD EPYC).", "a r²SCAN relaxation in VASP, 2 runs (161 atoms): 1,862 to 2,012 s each on 32 vCPUs (AMD EPYC).", "a search for the guest's forms at a vacancy with the learned potential PET-OMat-S 1.0, which only proposes structures, 4 runs (162 atoms): 165 to 359 s each on 8 vCPUs (AMD EPYC, Intel Xeon).", "a search for the guest's forms at a vacancy with the learned potential PET-MAD-S 1.6, which only proposes structures, 2 runs (162 atoms): 310 to 355 s each on 8 vCPUs (AMD EPYC)."]}